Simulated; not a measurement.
{"property": "ideal shear strength", "host": "HfB2", "host_structure": "AlB2-type", "load": "shear on (0 0 0 1) along [1 -1 0 0]", "series": ["Ideal strengths of AlB2-type HfB2", "The ideal strength of AlB2-type crystals in shear on (0 0 0 1) along [1 -1 0 0]"], "definition": "The crystal's (0 0 0 1) planes, whose normal is z, are sheared evenly towards [1 -1 0 0], which is x, with its atoms and the other five stresses relaxed. The ideal strength is the first peak of the true stress against the engineering strain, along a path that keeps the cell's periodicity and the symmetry that the load leaves. It is an upper bound for a crystal with no defects, and real ones usually fail far below it.", "method": "r²SCAN, PBEsol and RPBE each relaxed the crystal and followed its own path, in VASP 6.6.1 (a patched build), in a cell of 3 atoms with 6,859 k-points and Methfessel–Paxton smearing of 0.2 eV. All values are from plane waves to 600 eV and the PAW datasets Hf_sv_GW and B_GW. Stresses were corrected for the basis's Pulay stress. An optimiser of ours relaxed whatever the load's symmetry leaves free, until what was left should change the stress by about 1% or 0.02 GPa, though a point, even the peak, can be some 6% high where the crystal is about to give way. The highest point was then nudged, within that symmetry, and relaxed again more tightly. A fall of under 2% or 0.12 GPa isn't counted as a peak. The peak is the highest calculated point, so its strain can be off by half a step, and its stress can be about 2% low. The runs had no spin, and at the highest stress a start from parallel moments found no lower state. r²SCAN's path was tested near its highest stress, and further back if it was unstable there. The test took the phonons by finite displacements (Phonopy), at the 8 wavevectors of a supercell of 24 atoms with 280 k-points, and long waves in every direction from the elastic constants under that stress. It misses instabilities at other wavevectors, and any that has healed by that strain. Wavevectors are in the conventional cell's reciprocal vectors. A long wave's stiffness isn't given where a phonon at Γ is imaginary. There is no spin–orbit coupling, zero-point motion or temperature.", "known_errors": "On the cases calculated so far, the main method missed its check against published measurements, most of them taken from abstracts or at second hand: a crystal's lowest limit in shear differed from the stress at an indenter's first pop-in by 38% (1.9 GPa) at the median of 22 crystals, and was the higher in 12, and the order was right in 83% of the pairs whose measurements differ by over 30%. In a sample of cases, a finer k-mesh with less smearing moved most peaks by under 1%, but several metals' by up to 7%. Where a curve pauses, the mesh can also decide whether that pause counts as the first peak, and so change the value severalfold. Single points in a second code, our DFT code, on the same structures gave most peak stresses within 2%, and all over 1 GPa within 6%. A metal's first slope is less certain than its peak. ", "peak_stress_GPa": {"r2SCAN": 44.0, "PBEsol": 44.8, "RPBE": 39.8}, "agreement": "The methods span 5 GPa, or 12% of their mean size.", "strain_at_the_peak_percent": {"r2SCAN": 28.0, "PBEsol": 28.0, "RPBE": 26.2}, "how_the_path_ends": {"r2SCAN, PBEsol and RPBE": "The stress passes through a smooth peak."}, "earlier_instability": "In r²SCAN the path becomes unstable at about 24.1% strain and 43.4 GPa, which is 99% of its highest stress, by a soft phonon at Γ. Beyond that the crystal would leave this path. It may fail there, or turn into a less symmetric form that carries more, which wasn't followed.", "peak_stress_over_modulus_under_this_load_r2SCAN": 0.161, "unstrained_crystal": {"space_group": "P6/mmm (191)", "conventional_cell_to_which_the_indices_refer": {"r2SCAN": {"a_ang": 3.136, "c_ang": 3.482, "gamma": 120.0}, "PBEsol": {"a_ang": 3.129, "c_ang": 3.454, "gamma": 120.0}, "RPBE": {"a_ang": 3.163, "c_ang": 3.513, "gamma": 120.0}}, "modulus_under_this_load_from_the_elastic_constants_r2SCAN_GPa": 273, "the_same_from_a_parabola_through_the_path's_first_three_points_r2SCAN_GPa": 274, "structure_r2SCAN": {"cell_ang": [[2.716, 1.568, 0.0], [-2.716, 1.568, 0.0], [0.0, 0.0, 3.482]], "atoms_ang": ["Hf 0.000 0.000 0.000", "B -0.905 1.568 1.741", "B 0.905 1.568 1.741"]}}, "path_r2SCAN": {"columns": ["strain_percent", "stress_GPa", "energy_meV_per_atom", "volume_change_percent", "strain_along_z_percent", "the_Hf–B_bond_that_stretches_most_ang"], "rows": ["0.0 | 0.0 | 0.0 | 0.0 | 0.0 | 2.512", "1.4 | 3.81 | 1.6 | 0.0 | 0.0 | 2.53", "3.5 | 9.45 | 10.3 | 0.2 | 0.2 | 2.559", "7.0 | 18.4 | 40.5 | 0.6 | 0.7 | 2.61", "10.5 | 26.4 | 88.9 | 1.3 | 1.5 | 2.665", "14.0 | 33.1 | 153.2 | 2.3 | 2.6 | 2.724", "17.5 | 38.2 | 230.2 | 3.5 | 4.0 | 2.785", "21.0 | 41.7 | 316.4 | 4.9 | 5.7 | 2.848", "24.5 | 43.6 | 408.6 | 6.4 | 7.5 | 2.909", "28.0 | 44.0 | 503.7 | 7.9 | 9.5 | 2.964", "31.5 | 42.7 | 597.9 | 9.6 | 11.5 | 3.017"]}, "tests_of_stability_r2SCAN": {"columns": ["strain_percent", "lowest_phonon", "stiffness_of_the_softest_long_wave_GPa"], "rows": ["14.0 | 2.98 THz at q = (0, 0, 0.5) | 131.1", "21.0 | 1.69 THz at q = (0, 0, 0.5) | 61.9", "24.5 | 1.65i THz at Γ | –"]}, "path_PBEsol_strain_percent_and_stress_GPa": "0.0 0.0; 1.4 3.87; 3.5 9.61; 7.0 18.7; 10.5 26.9; 14.0 33.8; 17.5 39.1; 21.0 42.6; 24.5 44.6; 28.0 44.8; 31.5 43.2", "path_RPBE_strain_percent_and_stress_GPa": "0.0 0.0; 1.4 3.48; 3.5 8.63; 7.0 16.8; 10.5 24.1; 14.0 30.2; 17.5 34.8; 21.0 37.9; 24.5 39.5; 26.2 39.8; 28.0 39.4; 31.5 38.4", "at_the_highest_stress_r2SCAN": {"space_group": "C2/m (12)", "stresses_xx_yy_zz_yz_xz_xy_GPa_tension_positive": [-0.02, -0.04, -0.03, 0.0, 44.0, 0.0], "bonds_in_the_cell_with_their_lengths_unstrained_and_here_ang": ["2 Hf–B: 2.51 to 2.96", "4 Hf–B: 2.51 to 2.84", "1 B–B: 1.81 to 1.81", "2 B–B: 1.81 to 1.79", "4 Hf–B: 2.51 to 2.47", "2 Hf–B: 2.51 to 2.34"], "structure": {"cell_ang": [[2.71, 1.549, 0.0], [-2.71, 1.549, 0.0], [0.975, 0.0, 3.812]], "atoms_ang": ["Hf 0.000 0.000 0.000", "B -0.419 1.549 1.880", "B 1.394 1.549 1.933"]}}, "run_times": ["r²SCAN relaxation of the crystal, in VASP (3 atoms): 289 s on 16 vCPUs (AMD EPYC).", "r²SCAN relaxations along the path, in VASP, 2 runs (3 atoms): 643 to 1,221 s each on 16 vCPUs (AMD EPYC, Intel Xeon).", "r²SCAN single point at the peak, and a trial of moments, in VASP (3 atoms): 393 s on 16 vCPUs (Intel Xeon).", "r²SCAN phonons and stiffness of the unstrained crystal, in VASP (24 atoms): 885 s on 32 vCPUs (AMD EPYC).", "r²SCAN phonons and stiffness of the strained crystal, in VASP, 3 runs (24 atoms): 2,123 to 3,437 s each on 32 vCPUs (AMD EPYC, Intel Xeon).", "PBEsol relaxation of the crystal, in VASP (3 atoms): 40 s on 16 vCPUs (AMD EPYC).", "PBEsol relaxations along the path, in VASP (3 atoms): 1,321 s on 16 vCPUs (Intel Xeon).", "RPBE relaxation of the crystal, in VASP (3 atoms): 40 s on 16 vCPUs (AMD EPYC).", "RPBE relaxations along the path, in VASP (3 atoms): 976 s on 16 vCPUs (Intel Xeon)."]}